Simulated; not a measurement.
{"film": "amorphous In–Ga–Zn oxide (In:Ga:Zn = 2:1:3)", "defect": "an oxygen vacancy", "series": "Oxygen vacancies in amorphous In–Ga–Zn oxide (In:Ga:Zn = 2:1:3), from site to site", "method": "Plane-wave PAW DFT in our DFT code, at the one k-point (¼, ¼, ¼) and at the film's own fixed lattice. r²SCAN found the structures, with the middle of a smooth cutoff at 330 eV in the searches and then at 540 eV. HSE06, DD-PBE0 and HISS are single points at those structures, at 510 eV. DD-PBE0 has 1/ε∞ = 0.26 of exact exchange, by the film's calculated ε∞, and HISS is a double range-separated hybrid. An even number of electrons was relaxed without spin, and then tested for a lower magnetic state in r²SCAN, but in the hybrids only at saddles with a narrow gap. \"HSE06, relaxed\" is no single point, but has each structure converged again in HSE06. At each charge DFT relaxed starting structures about the site, and for a full shell that stayed there a learned potential proposed more. The lowest form at the site was taken, which needn't be the lowest in the cell. Where hops were searched, it then settled, step by step, into any lower minimum that it reaches with its electrons kept, either over less than 0.2 eV or, if that minimum is no hop away, by a way no higher than its lowest hop. Values are for the settled form unless they say otherwise. A vacancy lies at that O site of the perfect film which is left over when all O are matched to those by the least movement, so it can move while trapped electrons stay on some of the same metals. An ionised one often settles at another site, and its main level then includes that move. Annealing, which wasn't done, would let an ionised one find lower sites and the glass close up further about it, and so raise its levels. A hop moves an O or H by over 1.5 Å to another site, or changes what an H is bonded to. It keeps any trapped electrons at every minimum and saddle on its way, and in r²SCAN has a barrier back of at least 0.15 eV. Its barrier is r²SCAN's highest saddle over the start, with no zero-point energy or correction for images. Where it has several, those within 0.1 eV of that one were tested too, and some lower ones, as where its prefactor is large. Its rate adds the waiting time over any of them that lengthens the wait by a quarter or more in some method. An untested one may still be the slowest. A rate is along that one way, and counts no time in any minimum but the start. A hop's end may fall further. A single hop may be undone, so these aren't the activation energies of diffusion. Climbing-image nudged elastic bands (NEBs) ran towards the likeliest neighbouring minima. A saddle was sought at each hump, and any that converged was relaxed down both sides, until saddles, or NEBs with no hump, joined the two ends, or a few rounds had run. The lowest hops found are given, with each sort of end in turn. Rates are from harmonic transition-state theory with quantum modes and no thermal expansion, times Skodje and Truhlar's tunnelling factor for a parabolic barrier. A prefactor is one saddle's rate divided by exp(−barrier/kT), so it includes the zero-point energy, which the barrier leaves out. Every method's rate has r²SCAN's prefactor, in which any other mode within 15 cm⁻¹ of zero counts as 15. The modes are the whole cell's, at the lower cutoff. Structures and charges are r²SCAN's. In, Ga and Zn count as bonded to O within 2.65, 2.35 and 2.5 Å, and to H within 2.45, 2.2 and 2.25. A bond to O is broken or made if it passes that by 0.15 Å on both sides. Coordinates are in Å from the O, the vacant site, the H or the middle of two H.", "film's_making": "The film is modelled by 7 cubic, periodic and stoichiometric cells of 162 atoms, with no surface and no hydrogen of their own. A learned potential cooled each from a melt, at 10 K/ps from 1,900 to 700 K, at no pressure. 3 more of this film's cells were dropped for beginning to crystallise. r²SCAN relaxed the cells to zero pressure, though a cube keeps a shear stress of about 1 GPa, and aged them: it put a vacancy (neutral, and +2) or a proton at each O, or a hydride beside each metal atom, relaxed, undid that and relaxed again, and kept any form that was over 0.04 eV lower with no O–O or metal–metal bond. A wider search can still find lower ones. A sputtered or ALD film isn't made so, and its structure may differ.", "known_errors": "At 34 sites r²SCAN's search was repeated with twice the effort and another seed. Of their 50 lowest barriers, 37 stayed within 0.05 eV. The rest moved by a median of 24%, and three several-fold, mostly as the defect began in another form. At the full cutoff and with opposite finite differences, 12 hops' r²SCAN prefactors moved by 0.08 of a decade (root mean square; 20%), but the harmonic approximation itself wasn't tested. Converged again in cells eight times as large, in r²SCAN at the lower cutoff, 61 barriers moved by 0.10 eV (root mean square; 12% of their mean), and most where the defect rearranges the film widely. Nine more had saddles whose filled level lay over r²SCAN's conduction edge or within 0.3 eV of it, and at least four of those ionised. Even with their electrons kept at the defect, the nine fell by 25% on average (17% in HSE06 at those structures), and two by over 75%. At the same structures, 31 r²SCAN barriers differed in VASP by 0.05 eV (root mean square; 6%). Against the RPA at the same structures, 36 barriers of defects with H were on average 12% lower in r²SCAN, and 7 to 8% in HSE06 and DD-PBE0, while HISS's scattered by 12%. For 24 of bare vacancies, the root mean square difference was 5% in HSE06 and DD-PBE0, 10% in r²SCAN and 14% in HISS. ", "lab_check": "We found no measured barrier or rate that is known to be this defect's, so these values are unchecked. Models of films' anneals and transistors' drift that were built on like calculations have missed their tests against measurements.", "cell": {"atoms": "In24 Ga12 Zn36 O90", "side_Å": 12.56, "film's_density_g/cm³": 6.06}, "site": "cell 1, site 112 (In2GaZn), an O that was chosen at random, apart from its cell's others", "charges": [{"charge": "+2", "start": {"vacant_O_site_in_the_perfect_film": {"its_metals_(and_how_many_O_each_has)": "Zn at 1.93 Å (3 O), Ga at 2.03 Å (5 O), In at 2.14 Å (5 O), In at 2.27 Å (6 O)", "Bader_charge_e": -1.29, "electron's_potential_energy_over_the_mean_at_O_eV": -0.45}}, "search": "10 relaxations at neighbouring places, 22 NEBs and 21 saddles", "hops": [{"hop": "the vacancy moves", "saddles_on_the_way": 2, "film's_change": {"furthest_move": "O by 2.21 Å", "move_over_0.5_Å": "6 O, 4 Zn and 2 In", "bonds_broken": "3 In–O and 4 Zn–O", "bonds_made": "2 In–O and 3 Zn–O"}, "saddle": {"its_unstable_mode_moves_most": "O", "moving_O's_metals": "Ga at 1.80 Å (4 O), In at 2.00 Å (6 O)", "atoms_within_3.5_Å_of_the_moving_O_xyz": "O 0.00 0.00 0.00; Ga 0.47 0.18 1.73; In 0.33 0.81 -1.79; O 2.01 -0.83 1.61; In 1.79 -2.04 -0.25; O 0.62 -1.72 -2.05; O -1.73 -0.26 -2.26; Ga -1.22 -1.99 -1.80; O -0.99 -0.14 2.81; O -1.72 -2.67 -0.16; O 1.00 1.70 2.56; Zn -2.52 0.73 2.10; O 1.22 2.87 -1.44", "imaginary_wavenumber_cm⁻¹": 109}, "end": {"metals_about_the_emptied_site": "GaZn2"}, "end_over_the_start_eV": {"r²SCAN": 0.06, "HSE06": -0.02, "DD-PBE0": -0.03, "HISS": -0.13, "HSE06, relaxed": -0.01}, "barrier_eV": {"r²SCAN": 0.33, "HSE06": 0.31, "DD-PBE0": 0.3, "HISS": 0.2, "HSE06, relaxed": 0.31}, "barrier's_range_across_methods": {"eV": 0.14, "percent_of_their_mean": 47}, "repeats": [{"method": "Exact exchange with RPA correlation in our DFT code, on r²SCAN's orbitals, with a screening cutoff of 200 eV and at the same k-point and structures. The program warns of so coarse a mesh, but in one InGaZnO₄ cell a 2×2×2 one moved a level and two barriers by under 0.01 eV (about 1% of a barrier).", "barrier_eV": 0.34}], "zero-point_change_eV": 0.04, "rates": {"100 °C": {"prefactor_THz": 0.38, "log10_of_the_rate_per_second": {"r²SCAN": 7.1, "HSE06": 7.4, "DD-PBE0": 7.6, "HISS": 8.9, "HSE06, relaxed": 7.3}, "range_in_decades": 1.8}, "250 °C": {"prefactor_THz": 0.47, "log10_of_the_rate_per_second": {"r²SCAN": 8.5, "HSE06": 8.7, "DD-PBE0": 8.8, "HISS": 9.8, "HSE06, relaxed": 8.6}, "range_in_decades": 1.3}, "400 °C": {"prefactor_THz": 0.52, "log10_of_the_rate_per_second": {"r²SCAN": 9.2, "HSE06": 9.4, "DD-PBE0": 9.5, "HISS": 10.2, "HSE06, relaxed": 9.4}, "range_in_decades": 1.0}}}, {"hop": "the vacancy moves", "saddles_on_the_way": 3, "film's_change": {"furthest_move": "O by 1.59 Å", "move_over_0.5_Å": "6 O and 2 Zn", "bonds_broken": "2 In–O and 4 Zn–O", "bonds_made": "4 In–O and 5 Zn–O"}, "saddle": {"its_unstable_mode_moves_most": "O", "moving_O's_metals": "Ga at 1.78 Å (4 O), In at 2.04 Å (6 O)", "atoms_within_3.5_Å_of_the_moving_O_xyz": "O 0.00 0.00 0.00; Ga -1.10 1.09 0.88; In 0.34 -1.49 -1.36; O 0.08 2.17 1.75; Zn 1.02 -1.11 2.35; Zn 2.00 1.54 1.63; O 1.71 -2.51 -0.12; O -2.02 2.38 -0.16; In -1.25 1.85 -2.33; O -0.84 -3.13 -0.34; O 2.38 -0.34 -2.28; O -2.50 0.74 2.05; O 2.75 -0.37 1.88; O -0.90 -1.17 -3.04", "imaginary_wavenumber_cm⁻¹": 151}, "end": {"metals_about_the_emptied_site": "InGaZn2"}, "end_over_the_start_eV": {"r²SCAN": -0.44, "HSE06": -0.51, "DD-PBE0": -0.51, "HISS": -0.57, "HSE06, relaxed": -0.52}, "barrier_eV": {"r²SCAN": 0.41, "HSE06": 0.39, "DD-PBE0": 0.39, "HISS": 0.43, "HSE06, relaxed": 0.39}, "barrier's_range_across_methods": {"eV": 0.05, "percent_of_their_mean": 11}, "zero-point_change_eV": -0.03, "rates": {"100 °C": {"prefactor_THz": 18.0, "log10_of_the_rate_per_second": {"r²SCAN": 7.7, "HSE06": 8.0, "DD-PBE0": 8.0, "HISS": 7.4, "HSE06, relaxed": 7.9}, "range_in_decades": 0.6}, "250 °C": {"prefactor_THz": 16.0, "log10_of_the_rate_per_second": {"r²SCAN": 9.3, "HSE06": 9.5, "DD-PBE0": 9.4, "HISS": 9.1, "HSE06, relaxed": 9.4}, "range_in_decades": 0.4}, "400 °C": {"prefactor_THz": 16.0, "log10_of_the_rate_per_second": {"r²SCAN": 10.2, "HSE06": 10.3, "DD-PBE0": 10.3, "HISS": 10.0, "HSE06, relaxed": 10.3}, "range_in_decades": 0.3}}}, {"hop": "the vacancy moves", "saddles_on_the_way": 7, "film's_change": {"furthest_move": "O by 3.12 Å", "move_over_0.5_Å": "10 O, 6 Zn and 3 In", "bonds_broken": "5 In–O, 1 Ga–O and 10 Zn–O", "bonds_made": "5 In–O, 3 Ga–O and 8 Zn–O"}, "saddle": {"its_unstable_mode_moves_most": "O", "moving_O's_metals": "Zn at 1.86 Å (4 O), In at 2.03 Å (5 O)", "atoms_within_3.5_Å_of_the_moving_O_xyz": "O 0.00 0.00 0.00; Zn 1.73 -0.62 0.28; In -1.28 -0.79 -1.37; Ga -1.37 -0.73 2.30; Zn 1.70 1.69 -1.64; O -2.45 0.59 1.60; O 0.34 -1.47 -2.70; O 0.05 0.03 3.11; O 2.18 -2.28 -0.68; O 2.85 0.26 -1.73; Ga 2.11 -1.34 -2.29; O -0.91 -2.53 2.07; O 3.01 -0.08 1.58; Zn -1.54 2.12 2.32", "imaginary_wavenumber_cm⁻¹": 146}, "end": {"metals_about_the_emptied_site": "In2GaZn"}, "end_over_the_start_eV": {"r²SCAN": 0.0, "HSE06": -0.21, "DD-PBE0": -0.23, "HISS": -0.37, "HSE06, relaxed": -0.2}, "barrier_eV": {"r²SCAN": 0.55, "HSE06": 0.32, "DD-PBE0": 0.32, "HISS": 0.25, "HSE06, relaxed": 0.33}, "barrier's_range_across_methods": {"eV": 0.3, "percent_of_their_mean": 85}, "zero-point_change_eV": 0.02, "other_saddles_that_slow_it": [{"over_r²SCAN's_highest_eV": {"r²SCAN": -0.02, "HSE06": 0.14, "DD-PBE0": 0.15, "HISS": 0.26}, "imaginary_wavenumber_cm⁻¹": 100, "zero-point_change_eV": -0.06, "prefactor_THz": {"100 °C": 46.0, "250 °C": 36.0, "400 °C": 33.0}}, {"over_r²SCAN's_highest_eV": {"r²SCAN": -0.08, "HSE06": 0.08, "DD-PBE0": 0.08, "HISS": 0.11}, "imaginary_wavenumber_cm⁻¹": 70, "zero-point_change_eV": -0.01, "prefactor_THz": {"100 °C": 4.2, "250 °C": 4.2, "400 °C": 4.3}}, {"over_r²SCAN's_highest_eV": {"r²SCAN": -0.17, "HSE06": -0.06, "DD-PBE0": -0.05, "HISS": 0.04}, "imaginary_wavenumber_cm⁻¹": 31, "zero-point_change_eV": -0.01, "prefactor_THz": {"100 °C": 1.3, "250 °C": 1.3, "400 °C": 1.3}}, {"over_r²SCAN's_highest_eV": {"r²SCAN": -0.29, "HSE06": -0.05, "DD-PBE0": -0.04, "HISS": 0.09}, "imaginary_wavenumber_cm⁻¹": 73, "zero-point_change_eV": -0.03, "prefactor_THz": {"100 °C": 8.0, "250 °C": 7.3, "400 °C": 7.0}}], "rates": {"100 °C": {"prefactor_THz": 0.61, "log10_of_the_rate_per_second": {"r²SCAN": 4.4, "HSE06": 6.9, "DD-PBE0": 6.9, "HISS": 6.7, "HSE06, relaxed": 6.7}, "range_in_decades": 2.5}, "250 °C": {"prefactor_THz": 0.67, "log10_of_the_rate_per_second": {"r²SCAN": 6.5, "HSE06": 8.4, "DD-PBE0": 8.4, "HISS": 8.4, "HSE06, relaxed": 8.2}, "range_in_decades": 1.9}, "400 °C": {"prefactor_THz": 0.71, "log10_of_the_rate_per_second": {"r²SCAN": 7.7, "HSE06": 9.1, "DD-PBE0": 9.1, "HISS": 9.3, "HSE06, relaxed": 9.0}, "range_in_decades": 1.5}}, "notes": ["Its rates count the other saddles given too, while the barrier and the prefactor beside them are those of r²SCAN's highest alone. A height over it is from single points at both saddles, as the search left them, with spin tested only at a narrow gap. Relaxed HSE06 takes HSE06's."]}]}, {"charge": "0", "start": {"vacant_O_site_in_the_perfect_film": {"its_metals_(and_how_many_O_each_has)": "Zn at 1.93 Å (3 O), Ga at 2.03 Å (5 O), In at 2.14 Å (5 O), In at 2.27 Å (6 O)", "Bader_charge_e": -1.29, "electron's_potential_energy_over_the_mean_at_O_eV": -0.45}, "trapped_electrons": {"of_the_highest_filled_level": "In with 3 O has 30% (and gains 0.89 e)"}}, "search": "11 relaxations at neighbouring places, 21 NEBs and 23 saddles", "ionising": "It can give electrons to the conduction band. In r²SCAN the lowest such way found has its top 0.33 eV over the start. That is only an upper bound, and has no rate, since the band lies well over its true edge at this k-point. That way is lower than any hop that was found at this charge, so in r²SCAN it would probably ionise first.", "hops": [{"hop": "the vacancy moves", "saddles_on_the_way": 2, "film's_change": {"furthest_move": "O by 2.86 Å", "move_over_0.5_Å": "3 O and 2 Zn", "bonds_broken": "3 In–O, 1 Ga–O and 3 Zn–O", "bonds_made": "3 In–O, 2 Ga–O and 2 Zn–O"}, "saddle": {"its_unstable_mode_moves_most": "O", "moving_O's_metals": "Zn at 1.98 Å (4 O), In at 2.18 Å (6 O), Ga at 2.28 Å (4 O), In at 2.33 Å (6 O)", "atoms_within_3.5_Å_of_the_moving_O_xyz": "O 0.00 0.00 0.00; Zn 1.82 0.67 0.37; In -0.88 -1.92 0.55; Ga 1.05 0.24 -2.02; In -1.93 1.03 -0.82; O -0.61 0.82 -2.49; O -1.97 -1.55 -1.27; O 1.98 1.76 -1.40; O -1.67 -1.14 2.44; Zn 0.59 3.01 -1.29; O -1.24 3.10 -0.62; O 2.34 1.46 2.00; O 0.65 -2.92 1.62", "imaginary_wavenumber_cm⁻¹": 159}, "end": {"trapped_electrons": {"in_a_bond_whose_level_is_mixed_with_r²SCAN's_highest_valence_state,_or_lies_under_it": "In with 4 O (and gains 0.47 e), Ga with 3 O (and gains 0.49 e)", "closest_of_those_metals": "In–Ga at 2.78 Å, against 3.32 in the perfect film"}, "metals_about_the_emptied_site": "InGaZn"}, "end_over_the_start_eV": {"r²SCAN": -0.04, "HSE06": 0.01, "DD-PBE0": 0.01, "HISS": 0.04, "HSE06, relaxed": 0.01}, "barrier_eV": {"r²SCAN": 1.17, "HSE06": 1.34, "DD-PBE0": 1.41, "HISS": 1.71, "HSE06, relaxed": 1.31}, "barrier's_range_across_methods": {"eV": 0.55, "percent_of_their_mean": 39}, "zero-point_change_eV": -0.08, "rates": {"100 °C": {"prefactor_THz": 200.0, "log10_of_the_rate_per_second": {"DD-PBE0": -4.7}}, "250 °C": {"prefactor_THz": 150.0, "log10_of_the_rate_per_second": {"DD-PBE0": 0.6}}, "400 °C": {"prefactor_THz": 140.0, "log10_of_the_rate_per_second": {"DD-PBE0": 3.6}}}, "notes": ["At the saddle, in r²SCAN, HSE06, HISS and relaxed HSE06, the highest filled level lies over the conduction edge or within 0.3 eV of it, so in a larger cell the band may take its electrons."]}]}], "note_on_the_runs": "A run of rough relaxations has up to four, with the time of all and the steps of the longest.", "run_times": ["rough r²SCAN relaxations of a search, in our DFT code, 6 runs (161 atoms): 99 to 414 s each on 8 vCPUs (AMD EPYC).", "rough r²SCAN bands, with their saddles and descents, in our DFT code, 43 runs (161 atoms): 98 to 1,537 s each on 8 vCPUs (AMD EPYC, Intel Xeon).", "r²SCAN saddle search and single point, in our DFT code, 5 runs (161 atoms): 162 to 286 s each on 8 vCPUs (AMD EPYC, Intel Xeon).", "single points in HSE06, DD-PBE0, HISS, with the search for lower states, in our DFT code, 8 runs (161 atoms): 38 to 109 s each on one H100.", "HSE06 saddle search and single point, in our DFT code, 4 runs (161 atoms): 27 to 37 s each on one H100.", "r²SCAN relaxation and single point, in our DFT code, 4 runs (161 atoms): 143 to 495 s each on 8 vCPUs (AMD EPYC, Intel Xeon).", "HSE06 relaxation and single point, in our DFT code, 4 runs (161 atoms): 23 to 26 s each on one H100.", "the whole cell's rough r²SCAN force constants, by finite differences, in our DFT code, 9 runs (161 atoms): 154 to 190 s each on one H100.", "the whole cell's rough r²SCAN force constants, by finite differences, in our DFT code, 2 runs (161 atoms): 14,433 to 20,695 s each on 4 vCPUs (AMD EPYC, Intel Xeon).", "single point with r²SCAN, then the RPA, in our DFT code, 3 runs (161 atoms): 81 to 90 s each on one H100.", "single points in r²SCAN, HSE06, DD-PBE0, HISS, with the search for lower states, in our DFT code, 6 runs (161 atoms): 38 to 46 s each on one H100."]}